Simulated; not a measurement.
{"step": "NH* + O* → OH* + N*", "face": "ScSi(010)", "method": "r²SCAN+rVV10 single points in two plane-wave PAW programs, our DFT code and VASP 6.6.1 (at 600 eV, mostly on its GW or hard potentials, with real-space projectors and from a rough start in RPBE), on a saddle and the minima on its two sides, as rev-vdW-DF2 made them from a learned potential's path. They share the slab of 64 atoms, the k-mesh and the smearing. Both values are without spin, so that they can be compared. rev-vdW-DF2 found no moment at the saddle, though r²SCAN may have a lower, magnetic state. The minima needn't be the lowest states of the reactants and products, and a star marks what is adsorbed. This tests the programs, and says nothing of the functional's own error.", "bonded": {"before": "N to 2 Sc and 1 Si; O to 2 Sc", "top": "N to 2 Sc and 1 Si; O to 2 Sc", "after": "N to 2 Sc and 1 Si; O to 2 Sc"}, "top_above_the_minimum_before_it_eV": {"our DFT code": 0.594, "VASP": 0.59, "difference": "0.004 eV, 0.7% of their mean size"}, "top_above_the_minimum_after_it_eV": {"our DFT code": 0.24, "VASP": 0.236, "difference": "0.004 eV, 1.7% of their mean size"}, "run_times": ["r²SCAN+rVV10 single point on a slab in our DFT code, with a search for lower electronic states, 3 runs (67 atoms): 91 to 331 s each on 16 vCPUs (Intel Xeon)."]}